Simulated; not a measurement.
{"material": "Fm-3m Li₂O(111) on Pnma LaInO₃(110)", "family": "junctions of semiconductors and insulators", "design": {"substrate": "LaInO3", "film": "Li2O", "fit": 1}, "method": "One abrupt interface between two stoichiometric slabs in vacuum, at 0 K, with the film strained to the substrate. Indices are on the axes of each space group's standard setting. Each crystal was relaxed beforehand in r²SCAN+rVV10 in VASP. The learned potential PET-MAD ranked its faces and endings, and with D3 chose the arrangement, and but for magnetic metals and some other magnets set the film's thinning and inner displacements and each slab's far face, which DFT holds as they are. r²SCAN+rVV10 in our DFT code (PAW, 480 eV, dipole correction) relaxed up to 6 Å on each side of the interface, and the same atoms of each slab alone, for up to three pairs of endings. The values are those of the pair with the highest work of separation less the cost of its two cuts, which is the potential's less what the bare slabs gain in DFT. Band edges are those of the unstrained bulk crystals in HSE06, plus any spin–orbit shift from r²SCAN in VASP, lined up by the atoms' potentials in each slab's middle, and followed to the interface along any field there.", "check_against_measurements": {"summary": "The valence offsets were compared with published measurements on 103 pairs, whatever face was measured, and the conduction offsets on 40, many of them derived from measured gaps. They were 0.91 and 0.93 eV off (root mean square). Half of the valence offsets were within 0.38 eV, but 19 missed by over 1 eV, and the worst by 3.9 eV. Sorted afterwards, those with a face that is said to be made neutral by a partly filled plane, or with a warning of a field, did no better than predicting no change, and those with a gap of over 6 eV were about 1.2 eV off. The work and the dipole are unchecked. About a fifth of the library was added after this comparison: most of its magnets, ordered alloys and semimetals, every crystal of over 24 atoms, and those with Pr, Nd or a noble gas.", "properties": {"valence offset": {"bar": "missed, with a mean error in a change of 0.92 eV, against a bar of 0.35 and 1.76 for predicting no change", "least_change_taken_as_resolved": "0.95 eV"}, "conduction offset": {"bar": "missed, with a mean error in a change of 0.70 eV, against a bar of 0.35 and 1.42 for predicting no change", "least_change_taken_as_resolved": "0.95 eV"}}}, "known_limit": "Our DFT code often warns that a k-mesh, which is shifted off Γ, lacks the crystal's symmetry. For 107 bulk crystals with that warning, the HSE06 gaps were within 0.1 eV of VASP's. Its effect on the slabs is untested.", "warnings": ["Nothing tests how far the two crystals would react in time, or whether this interface could be grown. Other faces, endings or oxygen contents can give very different values."], "caution": "Some of these results are doubtful; see the notes after them.", "substrate": {"formula": "LaInO3", "space_group": "Pnma", "lattice_lengths_A": [5.941, 8.227, 5.723], "face": "(110)", "cells_in_the_ending": 1, "outer_planes_before_relaxing": "La, O₂ at 0.4 Å, O at 0.8 Å, In₂ at 1.5 Å (the cut goes through a plane of LaO₄, and leaves it partly filled, with O₂)", "on_the_relaxed_bare_face": "each element's outermost atom lies at a depth of 0.0 Å for La, 0.1 Å for O and 1.3 Å for In", "hse06_gap_eV": 4.35, "r2scan_rvv10_gap_without_spin_orbit_coupling_eV": 3.51, "spin_orbit_coupling_included": true, "bare_ionisation_energy_eV": 5.92, "bare_electron_affinity_eV": 1.57}, "film": {"formula": "Li2O", "space_group": "Fm-3m", "lattice_lengths_A": [4.565, 4.565, 4.565], "face": "(111)", "cells_in_the_ending": 1, "outer_planes_before_relaxing": "Li, O at 0.7 Å, Li at 1.3 Å, Li at 2.6 Å", "on_the_relaxed_bare_face": "each element's outermost atom lies at a depth of 0.0 Å for Li and 0.6 Å for O", "note": "The lattice lengths are the unstrained crystal's, and the bare levels the strained film's.", "hse06_gap_eV": 6.67, "r2scan_rvv10_gap_without_spin_orbit_coupling_eV": 5.72, "spin_orbit_coupling_included": false, "bare_ionisation_energy_eV": 5.29, "bare_electron_affinity_eV": -1.38}, "fit": "6 cells of Li₂O(111) on 1 of LaInO₃(110), with [1-21] along [001], in 58.1 Å² and 206 atoms; the film is strained by +4.8% and +2.4% in the plane and −1.5% along its normal", "values": {"valence_offset_eV": 0.06, "conduction_offset_eV": 2.38, "work_of_separation_J_per_m2": 0.85, "shortest_distance_across_A": 1.82, "interface_dipole_eV": -0.56, "alignment": "between types I and II, as the two valence edges are nearly level"}, "standard_errors": {"valence_offset_eV": 0.3, "conduction_offset_eV": 0.3, "interface_dipole_eV": 0.2, "shortest_distance_across_A": 0.02}, "definitions": {"valence_offset_eV": "The film's valence edge less the substrate's.", "conduction_offset_eV": "The film's conduction edge less the substrate's.", "work_of_separation_J_per_m2": "The energy to part the interface into two relaxed slabs, with the film still strained.", "shortest_distance_across_A": "The shortest distance between an atom of the substrate and one of the film.", "interface_dipole_eV": "How far joining raises the film's levels against the substrate's, from where a common vacuum level puts them.", "standard_errors": "Rough allowances for tied endings, a field in a slab, charge in r²SCAN's bands or a semimetal's gap on the k-mesh. They aren't statistical, and leave out the method's own error."}, "search": ["the learned potential PET-MAD, with D3's dispersion, relaxed 32 placings of 2 pairs of endings, and has a work of separation of 0.99 J/m² for this one", "LaInO₃ ends, before relaxing and in one cell of its face, in La, O₂ at 0.4 Å, O at 0.8 Å, In₂ at 1.5 Å (the cut goes through a plane of LaO₄, and leaves it partly filled, with O₂)", "Li₂O ends, before relaxing and in one cell of its face, in Li, O at 0.7 Å, Li at 1.3 Å, Li at 2.6 Å"], "other_endings": ["in the same DFT with LaInO₃ ending in O₂, LaO at 0.6 Å, In₂ at 1.4 Å, LaO at 2.2 Å (the cut goes through a plane of LaO₃, and leaves it partly filled, with O₂), which ranks 0.03 J/m² behind: valence offset +0.65 eV, conduction offset +2.97 eV, dipole −0.97 eV and work of separation 0.85 J/m², with a bare ionisation energy of 6.92 eV for LaInO₃ and Li–O nearest across (its joined cell's furthest atom, of Li, moved 0.70 Å)", "another pair of endings ties with the first, in this ranking or in the potential's alone, so its values could have come first"], "bonding": "shortest distance across 1.82 Å (Li–O, the film's atom first); contacts within 1.17 times their covalent radii and 0.7 Å of both atoms' shortest: Li–O 6.9 per nm² at 1.82–2.11 Å, O–La 3.4 per nm² at 2.39–2.84 Å, Li–La 3.4 per nm² at 2.83–2.92 Å", "structure": {"cell_A": [[5.723, 0.0, 0.0], [0.0, 10.147, 0.0], [0.0, 0.0, 51.2]], "symbols": "La O O O In In O La O O O O La O In In O La O O O O La O In In O La O O O O La O In In O La O O O O La O In In O La O O O O La O In In O La O O O O La O In In O La O O O O La O In In O O O La Li O Li Li O Li Li O Li Li O Li Li O Li Li O Li Li O Li Li O Li Li O Li Li O Li Li O Li Li O Li Li O Li Li O Li Li O Li Li O Li Li O Li Li O Li Li O Li Li O Li Li O Li Li O Li Li O Li Li O Li Li O Li Li O Li Li O Li Li O Li Li O Li Li O Li Li O Li Li O Li Li O Li Li O Li Li O Li Li O Li Li O Li Li O Li Li O Li Li O Li Li O Li Li O Li", "substrate_atoms": 80, "positions_from_the_learned_potential_A": [[5.61, 0.5, 6.8], [0.74, 8.51, 6.97], [3.37, 0.25, 7.08], [4.89, 2.65, 7.41], [2.99, 2.07, 8.14], [0.01, 7.11, 8.18], [1.12, 0.95, 8.71], [2.65, 9.03, 8.94], [2.22, 3.76, 9.02], [4.75, 5.68, 9.22], [1.71, 6.88, 9.39], [4.95, 8.64, 9.47], [5.67, 3.45, 9.46], [3.94, 1.29, 9.87], [5.69, 0.26, 10.51], [2.88, 5.36, 10.31], [1.72, 9.36, 11.11], [0.08, 7.17, 11.42], [0.63, 2.09, 11.44], [4.0, 3.94, 11.55], [1.17, 5.04, 11.67], [3.5, 6.85, 11.84], [2.93, 1.81, 11.93], [4.6, 9.77, 12.22], [2.86, 8.69, 12.83], [0.0, 3.62, 12.83], [1.12, 7.6, 13.49], [2.77, 5.47, 13.78], [2.21, 0.37, 13.81], [4.6, 2.17, 13.99], [1.74, 3.33, 14.08], [5.07, 5.13, 14.25], [5.63, 0.03, 14.29], [3.98, 8.05, 14.57], [0.0, 6.96, 15.24], [2.86, 1.88, 15.24], [1.74, 5.86, 15.9], [0.09, 3.74, 16.18], [0.65, 8.78, 16.22], [3.98, 0.43, 16.4], [1.12, 1.59, 16.48], [3.52, 3.39, 16.66], [2.95, 8.44, 16.7], [4.6, 6.31, 16.98], [2.86, 5.22, 17.65], [0.0, 0.14, 17.65], [1.12, 4.12, 18.31], [2.77, 2.0, 18.59], [2.21, 7.04, 18.63], [4.6, 8.84, 18.81], [1.74, 10.0, 18.89], [5.07, 1.65, 19.07], [5.63, 6.7, 19.11], [3.98, 4.57, 19.39], [0.0, 3.48, 20.05], [2.86, 8.55, 20.05], [1.74, 2.4, 20.67], [0.06, 0.22, 20.96], [0.64, 5.32, 21.03], [4.04, 7.13, 21.17], [1.14, 8.24, 21.35], [3.48, 10.07, 21.45], [2.94, 5.01, 21.45], [4.58, 2.76, 21.74], [2.83, 1.75, 22.41], [0.01, 6.84, 22.57], [1.08, 0.72, 23.02], [2.77, 8.74, 23.46], [2.13, 3.56, 23.4], [4.57, 5.29, 23.39], [1.87, 6.5, 23.72], [5.03, 8.4, 23.87], [5.54, 3.15, 23.88], [3.97, 1.02, 24.19], [0.06, 0.0, 24.76], [2.92, 5.07, 24.68], [1.85, 9.41, 25.55], [0.57, 1.86, 25.75], [3.91, 3.75, 25.79], [2.8, 1.52, 26.26], [5.7, 4.07, 44.4], [4.73, 2.38, 43.8], [0.91, 5.77, 43.15], [4.73, 2.38, 41.86], [0.9, 5.76, 41.22], [5.67, 4.07, 40.58], [0.9, 5.76, 39.29], [5.67, 4.07, 38.64], [4.71, 2.38, 37.99], [5.67, 4.07, 36.69], [4.71, 2.38, 36.04], [0.9, 5.76, 35.4], [4.71, 2.38, 34.1], [0.9, 5.76, 33.45], [5.67, 4.07, 32.8], [0.87, 5.77, 31.54], [5.64, 4.08, 30.88], [4.68, 2.38, 30.2], [5.54, 4.14, 28.99], [1.67, 4.08, 28.21], [0.8, 5.76, 27.69], [5.7, 7.45, 44.4], [4.73, 5.76, 43.8], [0.91, 9.15, 43.15], [4.73, 5.76, 41.86], [0.9, 9.15, 41.22], [5.67, 7.45, 40.58], [0.9, 9.15, 39.29], [5.67, 7.45, 38.64], [4.71, 5.76, 37.99], [5.67, 7.45, 36.69], [4.71, 5.76, 36.04], [0.9, 9.15, 35.4], [4.71, 5.76, 34.1], [0.9, 9.15, 33.45], [5.67, 7.45, 32.8], [0.9, 9.12, 31.52], [5.67, 7.46, 30.88], [4.68, 5.83, 30.23], [5.7, 7.52, 28.92], [1.88, 7.38, 28.3], [1.22, 8.76, 27.19], [2.84, 5.76, 44.4], [1.87, 4.07, 43.8], [3.77, 7.46, 43.15], [1.87, 4.07, 41.86], [3.76, 7.46, 41.22], [2.81, 5.76, 40.58], [3.76, 7.45, 39.29], [2.8, 5.76, 38.64], [1.85, 4.07, 37.99], [2.8, 5.76, 36.69], [1.85, 4.07, 36.04], [3.76, 7.45, 35.4], [1.85, 4.07, 34.1], [3.76, 7.45, 33.45], [2.8, 5.76, 32.8], [3.75, 7.46, 31.53], [2.78, 5.76, 30.87], [1.77, 4.15, 30.23], [2.79, 5.81, 28.91], [4.67, 5.81, 28.31], [3.81, 7.47, 27.64], [5.7, 0.69, 44.4], [4.73, 9.14, 43.8], [0.91, 2.38, 43.15], [4.73, 9.14, 41.86], [0.9, 2.38, 41.22], [5.67, 0.69, 40.58], [0.9, 2.38, 39.29], [5.67, 0.69, 38.64], [4.71, 9.15, 37.99], [5.67, 0.69, 36.69], [4.71, 9.15, 36.04], [0.9, 2.38, 35.4], [4.71, 9.15, 34.1], [0.9, 2.38, 33.45], [5.67, 0.69, 32.8], [0.88, 2.4, 31.5], [5.66, 0.68, 30.8], [4.73, 9.11, 30.25], [0.3, 0.42, 28.75], [2.1, 0.62, 28.36], [0.19, 2.83, 27.26], [2.84, 9.15, 44.4], [1.87, 7.45, 43.8], [3.77, 0.69, 43.15], [1.87, 7.45, 41.86], [3.76, 0.69, 41.22], [2.81, 9.14, 40.58], [3.76, 0.69, 39.29], [2.8, 9.15, 38.64], [1.85, 7.45, 37.99], [2.8, 9.15, 36.69], [1.85, 7.45, 36.04], [3.76, 0.69, 35.4], [1.85, 7.45, 34.1], [3.76, 0.69, 33.45], [2.8, 9.15, 32.8], [3.78, 0.69, 31.54], [2.82, 9.14, 30.88], [1.83, 7.4, 30.25], [2.76, 9.01, 28.94], [4.76, 9.12, 28.32], [3.94, 0.66, 28.65], [2.84, 2.38, 44.4], [1.87, 0.69, 43.8], [3.77, 4.07, 43.15], [1.87, 0.69, 41.86], [3.76, 4.07, 41.22], [2.81, 2.38, 40.58], [3.76, 4.07, 39.29], [2.8, 2.38, 38.64], [1.85, 0.69, 37.99], [2.8, 2.38, 36.69], [1.85, 0.69, 36.04], [3.76, 4.07, 35.4], [1.85, 0.69, 34.1], [3.76, 4.07, 33.45], [2.8, 2.38, 32.8], [3.74, 4.08, 31.51], [2.77, 2.38, 30.88], [1.89, 0.68, 30.3], [2.59, 2.51, 28.98], [4.43, 2.44, 28.31], [3.68, 4.2, 27.58]], "relaxed_positions_A": [[5.61, 0.5, 6.8], [0.74, 8.51, 6.97], [3.37, 0.25, 7.08], [4.89, 2.65, 7.41], [2.99, 2.07, 8.14], [0.01, 7.11, 8.18], [1.12, 0.95, 8.71], [2.65, 9.03, 8.94], [2.22, 3.76, 9.02], [4.75, 5.68, 9.22], [1.71, 6.88, 9.39], [4.95, 8.64, 9.47], [5.67, 3.45, 9.46], [3.94, 1.29, 9.87], [5.69, 0.26, 10.51], [2.88, 5.36, 10.31], [1.72, 9.36, 11.11], [0.08, 7.17, 11.42], [0.63, 2.09, 11.44], [4.0, 3.94, 11.55], [1.17, 5.04, 11.67], [3.5, 6.85, 11.84], [2.93, 1.81, 11.93], [4.6, 9.77, 12.22], [2.86, 8.69, 12.83], [0.0, 3.62, 12.83], [1.12, 7.6, 13.49], [2.77, 5.47, 13.78], [2.21, 0.37, 13.81], [4.6, 2.17, 13.99], [1.74, 3.33, 14.08], [5.07, 5.13, 14.25], [5.63, 0.03, 14.29], [3.98, 8.05, 14.57], [0.0, 6.96, 15.24], [2.86, 1.88, 15.24], [1.74, 5.86, 15.9], [0.09, 3.74, 16.18], [0.65, 8.78, 16.22], [3.98, 0.43, 16.4], [1.12, 1.59, 16.48], [3.52, 3.39, 16.66], [2.95, 8.44, 16.7], [4.6, 6.31, 16.98], [2.86, 5.22, 17.65], [0.0, 0.14, 17.65], [1.12, 4.12, 18.31], [2.77, 2.0, 18.59], [2.21, 7.04, 18.63], [4.6, 8.84, 18.81], [1.74, 10.0, 18.89], [5.07, 1.65, 19.07], [5.63, 6.7, 19.11], [3.98, 4.57, 19.39], [0.0, 3.48, 20.05], [2.86, 8.55, 20.05], [1.73, 2.4, 20.7], [0.06, 0.21, 20.95], [0.64, 5.31, 21.06], [4.04, 7.13, 21.18], [1.15, 8.23, 21.36], [3.49, 10.06, 21.46], [2.94, 5.01, 21.45], [4.56, 2.76, 21.73], [2.83, 1.73, 22.41], [0.01, 6.83, 22.58], [1.07, 0.71, 23.03], [2.76, 8.72, 23.46], [2.17, 3.52, 23.47], [4.58, 5.28, 23.4], [1.89, 6.47, 23.72], [5.01, 8.36, 23.89], [5.58, 3.14, 23.81], [3.95, 1.0, 24.2], [0.04, -0.02, 24.74], [2.97, 5.06, 24.71], [1.83, 9.4, 25.55], [0.53, 1.86, 25.73], [4.0, 3.76, 25.85], [2.75, 1.53, 26.25], [5.7, 4.1, 44.45], [4.73, 2.41, 43.85], [0.91, 5.8, 43.2], [4.72, 2.41, 41.91], [0.9, 5.8, 41.27], [5.67, 4.1, 40.63], [0.89, 5.8, 39.34], [5.66, 4.1, 38.69], [4.71, 2.41, 38.04], [5.66, 4.1, 36.75], [4.71, 2.41, 36.1], [0.89, 5.8, 35.45], [4.71, 2.41, 34.15], [0.89, 5.8, 33.5], [5.66, 4.1, 32.85], [0.87, 5.8, 31.57], [5.64, 4.11, 30.91], [4.67, 2.4, 30.23], [5.61, 4.12, 28.99], [1.74, 4.18, 28.27], [0.82, 5.81, 27.72], [5.7, 7.49, 44.45], [4.73, 5.79, 43.85], [0.91, 9.18, 43.2], [4.72, 5.79, 41.91], [0.9, 9.18, 41.27], [5.67, 7.49, 40.63], [0.89, 9.18, 39.34], [5.66, 7.49, 38.69], [4.71, 5.8, 38.04], [5.66, 7.49, 36.75], [4.71, 5.8, 36.1], [0.89, 9.18, 35.45], [4.71, 5.8, 34.15], [0.89, 9.18, 33.5], [5.66, 7.49, 32.85], [0.9, 9.16, 31.55], [5.67, 7.49, 30.92], [4.69, 5.83, 30.26], [5.7, 7.55, 28.94], [1.87, 7.42, 28.32], [1.17, 8.8, 27.22], [2.84, 5.8, 44.45], [1.87, 4.1, 43.85], [3.77, 7.49, 43.2], [1.86, 4.1, 41.91], [3.76, 7.49, 41.27], [2.81, 5.8, 40.63], [3.75, 7.49, 39.34], [2.8, 5.8, 38.69], [1.85, 4.1, 38.04], [2.8, 5.8, 36.75], [1.85, 4.1, 36.1], [3.75, 7.49, 35.45], [1.85, 4.1, 34.15], [3.75, 7.49, 33.5], [2.8, 5.8, 32.85], [3.76, 7.5, 31.56], [2.78, 5.8, 30.92], [1.8, 4.18, 30.27], [2.79, 5.84, 28.95], [4.69, 5.84, 28.34], [3.8, 7.49, 27.65], [5.7, 0.72, 44.45], [4.73, 9.18, 43.85], [0.91, 2.42, 43.2], [4.72, 9.18, 41.91], [0.9, 2.41, 41.27], [5.67, 0.72, 40.63], [0.89, 2.41, 39.34], [5.66, 0.72, 38.69], [4.71, 9.18, 38.04], [5.66, 0.72, 36.75], [4.71, 9.18, 36.1], [0.89, 2.41, 35.45], [4.71, 9.18, 34.15], [0.89, 2.41, 33.5], [5.66, 0.72, 32.85], [0.88, 2.42, 31.54], [5.65, 0.72, 30.85], [4.76, 9.17, 30.25], [0.26, 0.63, 28.62], [2.09, 0.65, 28.37], [-0.15, 2.97, 27.0], [2.84, 9.18, 44.45], [1.87, 7.49, 43.85], [3.77, 0.72, 43.2], [1.86, 7.49, 41.91], [3.76, 0.72, 41.27], [2.81, 9.18, 40.63], [3.75, 0.72, 39.34], [2.8, 9.18, 38.69], [1.85, 7.49, 38.04], [2.8, 9.18, 36.75], [1.85, 7.49, 36.1], [3.75, 0.72, 35.45], [1.85, 7.49, 34.15], [3.75, 0.72, 33.5], [2.8, 9.18, 32.85], [3.76, 0.71, 31.56], [2.81, 9.17, 30.9], [1.83, 7.44, 30.29], [2.73, 9.04, 28.95], [4.77, 9.16, 28.3], [3.91, 0.66, 28.67], [2.84, 2.41, 44.45], [1.87, 0.72, 43.85], [3.77, 4.11, 43.2], [1.86, 0.72, 41.91], [3.76, 4.11, 41.27], [2.81, 2.41, 40.63], [3.75, 4.1, 39.34], [2.8, 2.41, 38.69], [1.85, 0.72, 38.04], [2.8, 2.41, 36.75], [1.85, 0.72, 36.1], [3.75, 4.1, 35.45], [1.85, 0.72, 34.15], [3.75, 4.1, 33.5], [2.8, 2.41, 32.85], [3.74, 4.11, 31.54], [2.76, 2.42, 30.92], [1.84, 0.7, 30.31], [2.58, 2.54, 28.98], [4.45, 2.42, 28.34], [3.62, 4.25, 27.63]], "largest_force_eV_per_A": 0.056}, "notes_on_the_results": {"warnings": ["LaInO₃'s bare levels, and so the dipole, are those of its partly filled plane, and may be far from a real surface's. So may the line-up, where the crystals hardly bond.", "The joined cell has rearranged, moving an atom of Li in Li₂O by 1.3 Å, and another search could end elsewhere."]}, "run_times": ["structure search with the learned potential PET-MAD and D3 (206 atoms): 559 s on 16 vCPUs (AMD EPYC).", "r²SCAN+rVV10 potentials and edges of a bulk crystal in our DFT code, 2 runs (3 to 20 atoms): 4 to 13 s each on 16 vCPUs (AMD EPYC).", "HSE06 band edges of a bulk crystal in our DFT code (20 atoms): 16 s on 60 vCPUs (AMD EPYC).", "HSE06 band edges of a bulk crystal in our DFT code (3 atoms): 4 s on 16 vCPUs (AMD EPYC).", "r²SCAN+rVV10 relaxation of a slab in our DFT code, 5 runs (80 to 206 atoms): 44 to 699 s each on 16 vCPUs (AMD EPYC).", "r²SCAN+rVV10 single point of a slab in our DFT code, 5 runs (80 to 206 atoms): 18 to 131 s each on 16 vCPUs (AMD EPYC)."]}